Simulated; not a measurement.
{"property": "nucleation of a metal on a surface: a small cluster, flat against heaped", "metal": "Bi", "atoms": 4, "substrate": "bare GaAs(110)", "series": ["Bi clusters on bare GaAs(110), by the number of atoms", "Clusters of 4 atoms on bare GaAs(110), by the metal", "Clusters of 4 Bi atoms, by the substrate"], "slab": "The slab was cut from the bulk crystal, with 5 atomic layers and a bare, relaxed back. The lowest 2 are held. Its cell has 60 atoms.", "method": "Plane-wave PAW DFT in our DFT code, with a dipole correction, a 2×2 k-mesh shifted off Γ and 0.03 eV of Gaussian smearing, from which the energies are extrapolated to none. r²SCAN+rVV10 (cutoff 450 eV) chose the structures. PBEsol (420 eV) and rev-vdW-DF2 (420 eV) relaxed those again wherever they give a value, with no wider search. All are on r²SCAN+rVV10's lattice. HSE06+D3(BJ) (420 eV) gives single points on r²SCAN+rVV10's structures. r²SCAN+rVV10 in VASP (600 eV) gives single points on r²SCAN+rVV10's structures, for which two starts of the spins were tried. In our DFT code each final energy had a search for lower electronic states with collinear spins, which doesn't try every magnetic order. There is no spin–orbit, zero-point or thermal term, and no vibrations were calculated. The free atom is in each method's lowest state, which needn't be the real atom's.", "search": "The learned potentials PET-MAD-S v1.6.0 and PET-OMat-S v1.0.0 (with D3) and a third one relaxed 450 random, grown and altered starts, and any that split or came within 4.3 Å of its periodic image was dropped. r²SCAN+rVV10 at 450 eV on a 1×1 k-mesh shifted off Γ began to relax 15 of their low structures, and went on with 4, of which 2 had the full settings. A potential also chose some of the relaxations' steps, but every structure here ends on DFT's own forces (at most 0.06 eV/Å, or 0.08 in the other relaxed methods).", "definitions": "A cluster is heaped if an atom sits on top of others, or stands over 1.2 Å above one and clearly further from the slab, so an upright one counts. Any other is called flat, and can be tilted, puckered or even three-dimensional. Either may be a saddle. One under which a bond of the slab has parted counts apart, as reacted. Reactions, alloying and defects weren't searched for. But for their difference, the energies are of the lower of flat and heaped, and a positive binding is a gain.", "known_errors": "This method missed our own marks against measurements. In r²SCAN+rVV10, dimers' binding on metals had a median error of 47% (0.09 eV; always guessing the measured median gives 34%), too strong in 6 of 14, with the right sign in 10 of 11 changes over 0.1 eV. Lone atoms' binding, nearly all on metals, had a median error of 26% (0.53 eV; always guessing the measured median gives 15%), too strong in 21 of 26, with the right sign in 48 of 62 changes over 0.1 eV. Whether the flat cluster of six is the lower gave the observed wetting in 50 of 59 pairs, and wrongly said 'wets' in 9 and 'does not wet' in 0, while guessing that metals alone are wetted gets 50. No nitride, silica or passivated face was among these. A search of twice the effort from another seed, on 25 random pairs of this sort, ended over 0.1 eV lower for 8 of 129 structures and as much higher for 1 (by at most 1.2 eV, or 11% of that one's binding against free atoms). It found 6 forms that the first hadn't, and missed 3. With a denser mesh (and a metal one layer thicker) or a wider sheet, the binding per atom of 12 clusters of four against free atoms moved by at most 0.09 eV (2%). Heaped less flat moved by at most 0.11 eV (10% of its mean size), but for one case whose new search missed the lowest heap, by 2.0 eV.", "energies_eV": {"heaped less flat, for the whole cluster (positive if flat is lower)": {"r²SCAN+rVV10": 0.76, "PBEsol": 0.64, "rev-vdW-DF2": 0.64, "HSE06+D3(BJ)": 0.82, "r²SCAN+rVV10 in VASP": 0.76}, "binding per atom, against lone adatoms": {"r²SCAN+rVV10": 0.8, "PBEsol": 0.77, "rev-vdW-DF2": 0.75, "HSE06+D3(BJ)": 0.86}, "binding of the last atom, against a lone adatom": {"r²SCAN+rVV10": 1.64, "PBEsol": 1.69, "rev-vdW-DF2": 1.67}, "binding per atom, against free atoms": {"r²SCAN+rVV10": 2.57, "PBEsol": 2.9, "rev-vdW-DF2": 2.79, "HSE06+D3(BJ)": 2.89, "r²SCAN+rVV10 in VASP": 2.56}, "binding against two clusters, of 2 and 2 atoms": {"r²SCAN+rVV10": 1.96, "PBEsol": 1.77, "rev-vdW-DF2": 1.82, "HSE06+D3(BJ)": 2.08}}, "agreement_on_the_sign": {"heaped less flat, for the whole cluster (positive if flat is lower)": "all 4 methods agree", "binding per atom, against lone adatoms": "all 4 methods agree"}, "structures_in_r²SCAN+rVV10": {"surface_cell_ang": [[11.98, 0.0], [0.0, 11.3]], "flat": {"shape": "planar", "raised_atoms": 0, "distances_between_neighbours_ang": [3.04, 3.05, 3.07], "each_atom's_nearest_in_the_slab_ang": ["Ga 2.71", "Ga 2.86, As 2.86", "As 2.72", "As 2.78, Ga 2.88"], "heights_over_the_clean_slab's_highest_atom_but_H_ang": [2.29, 1.63, 2.15, 1.61], "largest_move_of_a_slab_atom_but_H_ang": 0.8, "bader_charge_e": 0.42, "atoms'_Hirshfeld_moments_muB": [0.0, 0.0, 0.0, 0.0], "moment_of_the_cell_muB": 0.0, "highest_filled_and_lowest_empty_level_on_the_mesh_from_the_vacuum_eV": [-4.96, -3.48], "binding_within_the_cluster_lifted_off_and_frozen_eV": 4.88, "binding_of_that_frozen_cluster_to_the_slab_eV": 5.41, "distance_to_its_periodic_image_ang": 7.1, "atoms_from_its_middle_ang": ["Bi 0.56 -1.42 0.37", "Bi -2.07 -2.78 -0.29", "Bi -0.58 1.42 0.23", "Bi 2.09 2.79 -0.31"], "nearest_slab_atoms_ang": ["Ga 0.93 -0.69 -2.22", "As -1.05 0.72 -2.35", "As 2.84 0.89 -2.20", "Ga -3.00 -0.80 -2.13", "As -1.00 -4.79 -2.03", "Ga 1.25 4.91 -2.07"]}, "heaped": {"shape": "three-dimensional", "raised_atoms": 1, "distances_between_neighbours_ang": [3.01, 3.04, 3.06, 3.08], "each_atom's_nearest_in_the_slab_ang": ["As 2.69", "Ga 2.75, Ga 2.93", "Ga 3.95", "As 2.73"], "heights_over_the_clean_slab's_highest_atom_but_H_ang": [1.4, 1.77, 3.38, 2.0], "largest_move_of_a_slab_atom_but_H_ang": 0.78, "bader_charge_e": 0.36, "atoms'_Hirshfeld_moments_muB": [0.0, 0.0, 0.0, 0.0], "moment_of_the_cell_muB": 0.0, "highest_filled_and_lowest_empty_level_on_the_mesh_from_the_vacuum_eV": [-4.81, -3.42], "binding_within_the_cluster_lifted_off_and_frozen_eV": 5.51, "binding_of_that_frozen_cluster_to_the_slab_eV": 4.02, "distance_to_its_periodic_image_ang": 6.7, "atoms_from_its_middle_ang": ["Bi 0.85 1.86 -0.74", "Bi 1.05 -2.77 -0.37", "Bi 0.17 -0.30 1.24", "Bi -2.08 1.20 -0.14"], "nearest_slab_atoms_ang": ["As 1.20 0.03 -2.68", "As -2.60 -0.36 -2.32", "Ga -0.50 -1.72 -2.38", "Ga 3.04 -1.56 -2.15"]}}, "states_in_HSE06+D3(BJ)": {"flat": {"moment_of_the_cell_muB": 0.0, "highest_filled_and_lowest_empty_level_on_the_mesh_from_the_vacuum_eV": [-5.12, -3.28]}, "heaped": {"moment_of_the_cell_muB": 0.0, "highest_filled_and_lowest_empty_level_on_the_mesh_from_the_vacuum_eV": [-4.95, -3.24]}, "clean slab": {"band_edges_from_the_vacuum_on_a_2x2_mesh_through_Gamma_eV": [-5.33, -4.0]}, "D3's_part_of_heaped_less_flat_which_can_jump_with_coordination_eV": 0.09}, "lone_adatom": {"binding_against_the_free_atom_eV": {"r²SCAN+rVV10": 1.77, "PBEsol": 2.13, "rev-vdW-DF2": 2.05, "HSE06+D3(BJ)": 2.03}, "in_r²SCAN+rVV10": {"each_atom's_nearest_in_the_slab_ang": ["As 2.85, Ga 2.95, Ga 2.95"], "heights_over_the_clean_slab's_highest_atom_but_H_ang": [1.12], "largest_move_of_a_slab_atom_but_H_ang": 0.38, "bader_charge_e": 0.15, "atoms'_Hirshfeld_moments_muB": [0.6], "moment_of_the_cell_muB": 1.0, "highest_filled_and_lowest_empty_level_on_the_mesh_from_the_vacuum_eV": [-5.02, -4.22]}}, "free_atom's_unpaired_electrons": {"r²SCAN+rVV10": 3.0, "PBEsol": 3.0, "rev-vdW-DF2": 3.0, "HSE06+D3(BJ)": 3.0, "r²SCAN+rVV10 in VASP": 3.0}, "clean_slab_in_r²SCAN+rVV10": {"band_edges_from_the_vacuum_on_a_2x2_mesh_through_Gamma_eV": [-5.17, -4.16]}, "other_runs": "Those of the lone adatom, the clean slab and the other references are in this pair's record of two atoms, and each smaller cluster's in its own.", "run_times": ["relaxations with a learned potential, and not DFT, 5 runs (64 atoms): 1 to 16 s each on one shared H100.", "search for a cluster's structures on the learned potential PET-MAD-S v1.6.0 (64 atoms): 181 s on 8 vCPUs (Intel Xeon).", "search for a cluster's structures on the learned potential PET-OMat-S v1.0.0 (64 atoms): 300 s on 8 vCPUs (AMD EPYC).", "r²SCAN+rVV10 points of a first look at a cluster, in our DFT code, 8 runs (64 atoms): 98 to 348 s each on 8 vCPUs (AMD EPYC, AMD EPYC 9755, Intel Xeon).", "r²SCAN+rVV10 points of a first look at a cluster (first steps chosen on PET-OMat-S v1.0.0, corrected to them), in our DFT code, 5 runs (64 atoms): 118 to 472 s each on 8 vCPUs (AMD EPYC, Intel Xeon).", "r²SCAN+rVV10 points of a first look at a cluster (first steps chosen on PET-MAD-S v1.6.0, corrected to them), in our DFT code, 2 runs (64 atoms): 185 to 405 s each on 8 vCPUs (AMD EPYC, Intel Xeon).", "r²SCAN+rVV10 points that relax a cluster, in our DFT code (64 atoms): 38 s on 8 vCPUs (AMD EPYC).", "r²SCAN+rVV10 points that relax a cluster, with the search for lower states, in our DFT code (64 atoms): 170 s on 16 vCPUs (AMD EPYC).", "r²SCAN+rVV10 points that relax a cluster, with the search for lower states (first steps chosen on PET-OMat-S v1.0.0, corrected to them), in our DFT code (64 atoms): 519 s on 16 vCPUs (Intel Xeon).", "PBEsol points that relax a cluster, with the search for lower states, in our DFT code (64 atoms): 78 s on 16 vCPUs (AMD EPYC).", "rev-vdW-DF2 points that relax a cluster, with the search for lower states, in our DFT code (64 atoms): 152 s on 16 vCPUs (AMD EPYC).", "HSE06+D3(BJ) single point of a cluster on its slab, with the search for lower states, in our DFT code, 2 runs (64 atoms): 749 to 788 s each on 32 vCPUs (AMD EPYC).", "r²SCAN+rVV10 single points of a cluster lifted off its slab, with the search for lower states, in our DFT code, 2 runs (4 atoms): 131 to 324 s each on 8 vCPUs (AMD EPYC, Intel Xeon).", "PBEsol points that relax a cluster, with the search for lower states (first steps chosen on PET-OMat-S v1.0.0, corrected to them), in our DFT code (64 atoms): 133 s on 16 vCPUs (AMD EPYC).", "rev-vdW-DF2 points that relax a cluster, with the search for lower states (first steps chosen on PET-OMat-S v1.0.0, corrected to them), in our DFT code (64 atoms): 132 s on 16 vCPUs (AMD EPYC)."]}